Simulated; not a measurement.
{"material": "P-4m2 InGaSb₂(100) [zincblende (110)] on P-43m Cu₃TaS₄(110)", "family": "junctions of semiconductors and insulators", "design": {"substrate": "Cu3TaS4", "film": "InGaSb2", "fit": 1}, "method": "One abrupt interface between two stoichiometric slabs in vacuum, at 0 K, with the film strained to the substrate. Indices are on the axes of each space group's standard setting. Each crystal was relaxed beforehand in r²SCAN+rVV10 in VASP. The learned potential PET-MAD ranked its faces and endings, and with D3 chose the arrangement, and but for magnetic metals and some other magnets set the film's thinning and inner displacements and each slab's far face, which DFT holds as they are. r²SCAN+rVV10 in our DFT code (PAW, 480 eV, dipole correction) relaxed up to 6 Å on each side of the interface, and the same atoms of each slab alone, for up to three pairs of endings. The values are those of the pair with the highest work of separation less the cost of its two cuts, which is the potential's less what the bare slabs gain in DFT. Band edges are those of the unstrained bulk crystals in HSE06, plus any spin–orbit shift from r²SCAN in VASP, lined up by the atoms' potentials in each slab's middle, and followed to the interface along any field there.", "check_against_measurements": {"summary": "The valence offsets were compared with published measurements on 103 pairs, whatever face was measured, and the conduction offsets on 40, many of them derived from measured gaps. They were 0.91 and 0.93 eV off (root mean square). Half of the valence offsets were within 0.38 eV, but 19 missed by over 1 eV, and the worst by 3.9 eV. Sorted afterwards, those with a face that is said to be made neutral by a partly filled plane, or with a warning of a field, did no better than predicting no change, and those with a gap of over 6 eV were about 1.2 eV off. The work and the dipole are unchecked. About a fifth of the library was added after this comparison: most of its magnets, ordered alloys and semimetals, every crystal of over 24 atoms, and those with Pr, Nd or a noble gas.", "properties": {"valence offset": {"bar": "missed, with a mean error in a change of 0.92 eV, against a bar of 0.35 and 1.76 for predicting no change", "least_change_taken_as_resolved": "0.95 eV"}, "conduction offset": {"bar": "missed, with a mean error in a change of 0.70 eV, against a bar of 0.35 and 1.42 for predicting no change", "least_change_taken_as_resolved": "0.95 eV"}}}, "warnings": ["Under this face, InGaSb₂'s ordered cell has planes with unlike shares of In and Ga, where a random alloy's are alike. So its bare levels and the values belong to this ordering and ending, and needn't be the alloy's.", "InGaSb₂ is a small ordered cell, which stands for a crystal whose mixed atoms are usually disordered. Its gap and band edges may differ from a random one's by a few tenths of an eV.", "Nothing tests how far the two crystals would react in time, or whether this interface could be grown. Other faces, endings or oxygen contents can give very different values."], "caution": "Some of these results are doubtful; see the notes after them.", "substrate": {"formula": "Cu3TaS4", "space_group": "P-43m", "lattice_lengths_A": [5.448, 5.448, 5.448], "face": "(110)", "cells_in_the_ending": 1, "outer_planes_before_relaxing": "CuS, CuTaS₂ at 1.9 Å (the cut goes through a plane of Cu₂S₂, and leaves it partly filled, with CuS)", "on_the_relaxed_bare_face": "each element's outermost atom lies at a depth of 0.0 Å for S, 0.4 Å for Cu and 1.8 Å for Ta", "hse06_gap_eV": 2.85, "r2scan_rvv10_gap_without_spin_orbit_coupling_eV": 2.06, "spin_orbit_coupling_included": true, "bare_ionisation_energy_eV": 5.61, "bare_electron_affinity_eV": 2.76}, "film": {"formula": "InGaSb2", "space_group": "P-4m2", "lattice_lengths_A": [4.445, 4.445, 6.388], "face": "(100)", "cells_in_the_ending": 1, "outer_planes_before_relaxing": "InSb, GaSb at 2.2 Å", "on_the_relaxed_bare_face": "each element's outermost atom lies at a depth of 0.0 Å for Sb, 0.7 Å for In and 2.4 Å for Ga", "note": "The lattice lengths are the unstrained crystal's, and the bare levels the strained film's.", "hse06_gap_eV": 0.11, "r2scan_rvv10_gap_without_spin_orbit_coupling_eV": 0.06, "spin_orbit_coupling_included": true, "bare_ionisation_energy_eV": 4.41, "bare_electron_affinity_eV": 4.29}, "fit": "3 cells of InGaSb₂(100) on 2 of Cu₃TaS₄(110), with [011] along [1-10], in 84.0 Å² and 140 atoms; the film is strained by +0.1% and −1.5% in the plane and +0.7% along its normal", "values": {"valence_offset_eV": 1.31, "conduction_offset_eV": -1.43, "work_of_separation_J_per_m2": 0.65, "shortest_distance_across_A": 2.47, "interface_dipole_eV": 0.1, "alignment": "straddling (type I), with the lower conduction edge in InGaSb₂ and the higher valence edge in InGaSb₂"}, "standard_errors": {"work_of_separation_J_per_m2": 0.02, "valence_offset_eV": 0.01, "conduction_offset_eV": 0.01, "interface_dipole_eV": 0.07, "shortest_distance_across_A": 0.01}, "definitions": {"valence_offset_eV": "The film's valence edge less the substrate's.", "conduction_offset_eV": "The film's conduction edge less the substrate's.", "work_of_separation_J_per_m2": "The energy to part the interface into two relaxed slabs, with the film still strained.", "shortest_distance_across_A": "The shortest distance between an atom of the substrate and one of the film.", "interface_dipole_eV": "How far joining raises the film's levels against the substrate's, from where a common vacuum level puts them.", "standard_errors": "Rough allowances for tied endings, a field in a slab, charge in r²SCAN's bands or a semimetal's gap on the k-mesh. They aren't statistical, and leave out the method's own error."}, "search": ["the learned potential PET-MAD, with D3's dispersion, relaxed 64 placings of 2 pairs of endings, and has a work of separation of 0.65 J/m² for this one", "Cu₃TaS₄ ends, before relaxing and in one cell of its face, in CuS, CuTaS₂ at 1.9 Å (the cut goes through a plane of Cu₂S₂, and leaves it partly filled, with CuS)", "InGaSb₂ ends, before relaxing and in one cell of its face, in InSb, GaSb at 2.2 Å", "InGaSb₂'s indices are on its ordered cell's axes, and its (100) is the (110) face of its parent zincblende"], "other_endings": ["in the same DFT with InGaSb₂ ending in GaSb, InSb at 2.2 Å, which ranks 0.04 J/m² behind: valence offset +1.30 eV, conduction offset −1.44 eV, dipole +0.25 eV and work of separation 0.61 J/m², with a bare ionisation energy of 4.57 eV for InGaSb₂ and Ga–S nearest across (its joined cell's furthest atom, of S, moved 1.30 Å; less sure, for a rearranged joined cell)", "another pair of endings ties with the first, in this ranking or in the potential's alone, so its values could have come first"], "bonding": "shortest distance across 2.47 Å (Sb–Cu, the film's atom first); contacts within 1.17 times their covalent radii and 0.7 Å of both atoms' shortest: Sb–Cu 2.4 per nm² at 2.47–2.58 Å, In–S 2.4 per nm² at 2.66–2.78 Å, In–Cu 1.2 per nm² at 2.66 Å", "structure": {"cell_A": [[0.0, 7.705, 0.0], [-10.896, 0.0, 0.0], [0.0, 0.0, 56.0]], "symbols": "Cu S Cu Ta S S S Cu Cu S Cu Ta S S S Cu Cu S Cu Ta S S S Cu Cu S Cu Ta S S S Cu Cu S Cu Ta S S S Cu Cu S Cu Ta S S S Cu Cu S Cu Ta S S S Cu Cu S Cu Ta S S S Cu Cu S Cu Ta S S S Cu Cu S Cu Ta S S S Cu Ga Sb In Sb Ga Sb In Sb Ga Sb In Sb Ga Sb In Sb Ga Sb In Sb Ga Sb In Sb Ga Sb In Sb Ga Sb In Sb Ga Sb In Sb Ga Sb In Sb Ga Sb In Sb Ga Sb In Sb Ga Sb In Sb Ga Sb In Sb Ga Sb In Sb", "substrate_atoms": 80, "positions_from_the_learned_potential_A": [[-2.48, 6.0, 7.71], [-1.28, 4.21, 7.25], [-5.43, 3.92, 9.17], [-2.71, 3.85, 9.07], [-4.05, 5.8, 9.25], [-4.08, 2.04, 9.11], [-1.41, 3.8, 10.99], [-2.8, 1.92, 11.03], [-2.67, 5.72, 11.11], [-1.39, 7.7, 11.1], [-5.45, 0.0, 12.98], [-2.72, 0.0, 12.98], [-4.06, 1.89, 12.98], [-4.06, 5.82, 12.98], [-1.39, 0.0, 14.87], [-2.72, 5.78, 14.91], [-2.72, 1.93, 14.91], [-1.39, 3.85, 14.95], [-5.45, 3.85, 16.84], [-2.72, 3.85, 16.84], [-4.06, 5.74, 16.84], [-4.06, 1.97, 16.84], [-1.39, 3.85, 18.72], [-2.72, 1.93, 18.76], [-2.72, 5.78, 18.76], [-1.39, 0.0, 18.8], [-5.45, 0.0, 20.69], [-2.72, 0.0, 20.69], [-4.06, 1.89, 20.69], [-4.06, 5.82, 20.69], [-1.41, 7.7, 22.58], [-2.82, 5.79, 22.6], [-2.73, 1.94, 22.68], [-1.46, 3.93, 22.62], [-5.35, 3.59, 24.48], [-2.62, 3.98, 24.61], [-4.23, 5.67, 24.46], [-3.75, 1.99, 24.75], [-1.09, 4.94, 26.11], [-3.21, 5.84, 26.48], [-7.93, 6.0, 7.71], [-6.72, 4.21, 7.25], [-10.88, 3.92, 9.17], [-8.16, 3.85, 9.07], [-9.49, 5.8, 9.25], [-9.53, 2.04, 9.11], [-6.86, 3.8, 10.99], [-8.24, 1.92, 11.03], [-8.12, 5.72, 11.11], [-6.84, 7.7, 11.1], [0.0, 0.0, 12.98], [-8.17, 0.0, 12.98], [-9.51, 1.89, 12.98], [-9.51, 5.82, 12.98], [-6.84, 0.0, 14.87], [-8.17, 5.78, 14.91], [-8.17, 1.93, 14.91], [-6.84, 3.85, 14.95], [0.0, 3.85, 16.84], [-8.17, 3.85, 16.84], [-9.51, 5.74, 16.84], [-9.51, 1.97, 16.84], [-6.84, 3.85, 18.72], [-8.17, 1.93, 18.76], [-8.17, 5.78, 18.76], [-6.84, 0.0, 18.8], [0.0, 0.0, 20.69], [-8.17, 0.0, 20.69], [-9.51, 1.89, 20.69], [-9.51, 5.82, 20.69], [-6.83, 0.01, 22.56], [-8.0, 5.7, 22.57], [-8.25, 1.9, 22.6], [-6.79, 3.71, 22.68], [-10.79, 4.19, 24.27], [-8.14, 3.74, 24.56], [-9.15, 5.82, 24.58], [-9.71, 2.11, 24.39], [-6.84, 3.54, 26.48], [-7.85, 5.58, 26.44], [-4.7, 2.96, 47.88], [-3.57, 0.7, 48.75], [-4.4, 7.24, 46.29], [-3.58, 4.55, 46.12], [-4.45, 3.32, 43.95], [-3.48, 0.83, 43.94], [-4.45, 7.17, 41.71], [-3.61, 4.51, 41.71], [-4.45, 3.32, 39.47], [-3.48, 0.83, 39.47], [-4.45, 7.17, 37.23], [-3.61, 4.51, 37.23], [-4.45, 3.32, 34.99], [-3.48, 0.83, 34.99], [-4.43, 7.22, 32.71], [-3.58, 4.55, 32.82], [-4.55, 3.37, 30.66], [-3.4, 0.91, 30.49], [-4.47, 6.88, 28.59], [-3.69, 4.13, 28.31], [-8.33, 5.53, 47.88], [-7.2, 3.27, 48.75], [-8.03, 2.1, 46.29], [-7.21, 7.12, 46.12], [-8.08, 5.89, 43.95], [-7.11, 3.4, 43.94], [-8.08, 2.04, 41.71], [-7.24, 7.08, 41.71], [-8.08, 5.89, 39.47], [-7.11, 3.4, 39.47], [-8.08, 2.04, 37.23], [-7.24, 7.08, 37.23], [-8.08, 5.89, 34.99], [-7.11, 3.4, 34.99], [-8.11, 2.04, 32.76], [-7.23, 7.09, 32.77], [-8.06, 5.97, 30.49], [-7.18, 3.45, 30.55], [-8.18, 2.07, 28.32], [-7.2, 7.14, 28.26], [-1.07, 0.39, 47.88], [-10.84, 5.84, 48.75], [-0.77, 4.67, 46.29], [-10.84, 1.98, 46.12], [-0.82, 0.75, 43.95], [-10.75, 5.97, 43.94], [-0.82, 4.6, 41.71], [-10.87, 1.94, 41.71], [-0.82, 0.75, 39.47], [-10.75, 5.97, 39.47], [-0.82, 4.6, 37.23], [-10.87, 1.94, 37.23], [-0.82, 0.75, 34.99], [-10.75, 5.97, 34.99], [-0.77, 4.59, 32.72], [-10.89, 1.89, 32.74], [-0.69, 0.76, 30.39], [-10.73, 5.93, 30.45], [-0.92, 4.08, 28.62], [-0.01, 1.56, 27.97]], "relaxed_positions_A": [[-2.48, 6.0, 7.71], [-1.28, 4.21, 7.25], [-5.43, 3.92, 9.17], [-2.71, 3.85, 9.07], [-4.05, 5.8, 9.25], [-4.08, 2.04, 9.11], [-1.41, 3.8, 10.99], [-2.8, 1.92, 11.03], [-2.67, 5.72, 11.11], [-1.39, 7.7, 11.1], [-5.45, 0.0, 12.98], [-2.72, 0.0, 12.98], [-4.06, 1.89, 12.98], [-4.06, 5.82, 12.98], [-1.39, 0.0, 14.87], [-2.72, 5.78, 14.91], [-2.72, 1.93, 14.91], [-1.39, 3.85, 14.95], [-5.45, 3.85, 16.84], [-2.72, 3.85, 16.84], [-4.06, 5.74, 16.84], [-4.06, 1.97, 16.84], [-1.39, 3.85, 18.72], [-2.72, 1.93, 18.76], [-2.72, 5.78, 18.76], [-1.39, 0.0, 18.8], [-5.45, 0.0, 20.69], [-2.72, 0.0, 20.69], [-4.06, 1.89, 20.69], [-4.06, 5.82, 20.69], [-1.41, 7.71, 22.58], [-2.83, 5.8, 22.62], [-2.7, 1.96, 22.66], [-1.46, 3.95, 22.6], [-5.37, 3.61, 24.55], [-2.63, 3.99, 24.6], [-4.24, 5.68, 24.47], [-3.76, 2.0, 24.71], [-1.1, 4.89, 26.14], [-3.2, 5.85, 26.5], [-7.93, 6.0, 7.71], [-6.72, 4.21, 7.25], [-10.88, 3.92, 9.17], [-8.16, 3.85, 9.07], [-9.49, 5.8, 9.25], [-9.53, 2.04, 9.11], [-6.86, 3.8, 10.99], [-8.24, 1.92, 11.03], [-8.12, 5.72, 11.11], [-6.84, 7.7, 11.1], [0.0, 0.0, 12.98], [-8.17, 0.0, 12.98], [-9.51, 1.89, 12.98], [-9.51, 5.82, 12.98], [-6.84, 0.0, 14.87], [-8.17, 5.78, 14.91], [-8.17, 1.93, 14.91], [-6.84, 3.85, 14.95], [0.0, 3.85, 16.84], [-8.17, 3.85, 16.84], [-9.51, 5.74, 16.84], [-9.51, 1.97, 16.84], [-6.84, 3.85, 18.72], [-8.17, 1.93, 18.76], [-8.17, 5.78, 18.76], [-6.84, 0.0, 18.8], [0.0, 0.0, 20.69], [-8.17, 0.0, 20.69], [-9.51, 1.89, 20.69], [-9.51, 5.82, 20.69], [-6.82, -0.0, 22.56], [-7.99, 5.7, 22.58], [-8.24, 1.9, 22.6], [-6.77, 3.71, 22.68], [-10.8, 4.18, 24.3], [-8.13, 3.74, 24.56], [-9.16, 5.82, 24.58], [-9.7, 2.1, 24.39], [-6.84, 3.58, 26.48], [-7.87, 5.61, 26.44], [-4.7, 2.97, 47.91], [-3.57, 0.71, 48.77], [-4.4, 7.25, 46.31], [-3.58, 4.56, 46.15], [-4.45, 3.33, 43.97], [-3.48, 0.84, 43.97], [-4.45, 7.18, 41.73], [-3.61, 4.52, 41.73], [-4.45, 3.33, 39.49], [-3.48, 0.84, 39.49], [-4.45, 7.18, 37.25], [-3.61, 4.52, 37.25], [-4.45, 3.33, 35.01], [-3.48, 0.84, 35.01], [-4.43, 7.23, 32.72], [-3.57, 4.56, 32.85], [-4.57, 3.41, 30.71], [-3.4, 0.94, 30.48], [-4.46, 6.88, 28.6], [-3.72, 4.09, 28.31], [-8.33, 5.54, 47.91], [-7.2, 3.28, 48.77], [-8.03, 2.11, 46.31], [-7.21, 7.13, 46.15], [-8.08, 5.9, 43.97], [-7.11, 3.41, 43.97], [-8.08, 2.05, 41.73], [-7.24, 7.09, 41.73], [-8.08, 5.9, 39.49], [-7.11, 3.41, 39.49], [-8.08, 2.05, 37.25], [-7.24, 7.09, 37.25], [-8.08, 5.9, 35.01], [-7.11, 3.41, 35.01], [-8.12, 2.05, 32.8], [-7.23, 7.1, 32.78], [-8.08, 5.97, 30.53], [-7.2, 3.46, 30.57], [-8.18, 2.03, 28.37], [-7.2, 7.11, 28.28], [-1.07, 0.4, 47.91], [-10.84, 5.85, 48.77], [-0.77, 4.68, 46.31], [-10.84, 1.99, 46.15], [-0.82, 0.76, 43.97], [-10.75, 5.98, 43.97], [-0.82, 4.61, 41.73], [-10.87, 1.95, 41.73], [-0.82, 0.76, 39.49], [-10.75, 5.98, 39.49], [-0.82, 4.61, 37.25], [-10.87, 1.95, 37.25], [-0.82, 0.76, 35.01], [-10.75, 5.98, 35.01], [-0.76, 4.59, 32.74], [-10.9, 1.89, 32.76], [-0.69, 0.76, 30.42], [-10.75, 5.92, 30.45], [-0.94, 4.05, 28.66], [-0.01, 1.54, 27.99]], "largest_force_eV_per_A": 0.012}, "notes_on_the_results": {"warnings": ["Cu₃TaS₄'s bare levels, and so the dipole, are those of its partly filled plane, and may be far from a real surface's. So may the line-up, where the crystals hardly bond.", "r²SCAN inverts InGaSb₂'s bands, at least with spin–orbit coupling, so its shifts are those of its p and s levels at Γ, which were told apart once beforehand. Its edges are less sure for that."]}, "run_times": ["structure search with the learned potential PET-MAD and D3 (140 atoms): 254 s on 16 vCPUs (AMD EPYC).", "r²SCAN+rVV10 potentials and edges of a bulk crystal in our DFT code, 2 runs (4 to 8 atoms): 4 to 9 s each on 16 vCPUs (AMD EPYC).", "HSE06 band edges of a bulk crystal in our DFT code, 2 runs (4 to 8 atoms): 6 to 15 s each on 16 vCPUs (AMD EPYC).", "r²SCAN+rVV10 relaxation of a slab in our DFT code, 5 runs (60 to 140 atoms): 42 to 268 s each on 16 vCPUs (AMD EPYC).", "r²SCAN+rVV10 single point of a slab in our DFT code, 5 runs (60 to 140 atoms): 34 to 180 s each on 16 vCPUs (AMD EPYC)."]}